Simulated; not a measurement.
{"material": "amorphous Si₄₆Y₃₇Al₁₁La₆ oxide", "family": "silicate, aluminate and oxynitride glasses", "design": {"Al": 11, "Mg": 0, "Sr": 0, "La": 6, "Y": 37, "Sc": 0, "Ta": 0, "Ti": 0, "nitrogen": 0}, "nominal_atomic_percent": {"Si": 16.85, "Y": 13.55, "Al": 4.03, "La": 2.2, "O": 63.37}, "method": "One small cell of this glass, which a learned potential quenched from the melt. r²SCAN in the DFT code relaxed the atoms without spin, in a cell whose volume the potential had set, and HSE06 was run on the result. A gap lies between a cell's highest filled and lowest empty levels at Γ, so tail and defect states count. The formation energy is from the elements' crystals and O₂ and N₂ molecules, with no correction. The quench is many orders of magnitude faster than any real melt's, and the glass has no hydrogen or pores, so a deposited film may be denser or lighter. This composition may crystallise or unmix when it is really melted.", "check_against_measurements": "None of these values has been checked against measurements.", "atoms_in_the_cell": {"Al": 3, "La": 2, "O": 50, "Si": 13, "Y": 11}, "shows_crystalline_order": false, "formation_energy_ev_per_atom": -3.355, "r2scan_gap_ev": 4.487, "hse06_gap_ev": 5.595, "relaxation": {"converged": true, "steps": 7, "energy_change_ev": -0.096, "largest_force_left_ev_per_angstrom": 0.027}, "structure_from_the_learned_potential": {"cubic_cell_side_angstrom": 10.266, "positions_angstrom": {"Al": [[6.202, 3.368, 9.161], [7.657, 7.304, 4.907], [8.506, 2.254, 9.764]], "La": [[10.049, 9.389, 9.381], [0.926, 0.084, 5.573]], "O": [[7.096, 1.688, 8.86], [7.709, 3.896, 2.886], [9.731, 8.292, 1.112], [8.396, 9.707, 2.857], [0.307, 8.518, 3.705], [1.521, 5.353, 3.361], [3.357, 2.953, 2.145], [5.814, 0.945, 5.997], [1.629, 2.149, 4.017], [8.421, 1.27, 0.979], [8.238, 7.222, 3.168], [9.047, 1.841, 3.655], [6.22, 7.52, 7.857], [2.48, 1.801, 9.005], [2.217, 9.392, 9.361], [10.069, 1.868, 9.048], [0.974, 3.329, 1.663], [5.359, 2.651, 0.397], [2.267, 5.573, 0.827], [5.431, 5.357, 2.777], [4.619, 2.981, 4.857], [7.756, 6.638, 9.912], [5.339, 7.768, 0.14], [8.995, 6.66, 5.775], [6.957, 8.854, 5.281], [0.572, 7.168, 8.447], [5.696, 3.447, 7.296], [7.341, 9.227, 9.457], [9.325, 9.909, 7.216], [9.87, 5.44, 1.315], [3.795, 5.637, 5.099], [2.92, 9.771, 3.958], [1.732, 7.999, 6.044], [4.6, 0.135, 8.875], [4.624, 7.7, 3.84], [4.459, 10.231, 1.958], [4.965, 4.782, 9.247], [6.566, 1.17, 2.844], [2.673, 0.17, 6.953], [6.329, 6.125, 5.172], [2.547, 8.352, 1.804], [1.047, 5.54, 6.343], [1.305, 4.049, 9.053], [7.262, 2.986, 5.269], [1.242, 2.617, 6.751], [3.07, 6.582, 7.913], [9.604, 4.166, 4.87], [9.069, 4.617, 7.459], [7.855, 3.903, 9.952], [1.864, 0.744, 1.784]], "Si": [[5.048, 6.166, 4.139], [1.918, 2.246, 2.449], [1.08, 4.997, 1.834], [3.051, 0.264, 8.494], [8.167, 0.986, 2.562], [9.643, 5.253, 6.13], [8.42, 3.268, 4.192], [6.634, 7.72, 9.426], [9.35, 8.399, 2.661], [2.92, 9.847, 2.306], [5.807, 2.571, 5.913], [1.115, 2.597, 8.354], [1.621, 6.9, 7.208]], "Y": [[5.904, 0.448, 0.271], [5.056, 5.754, 7.234], [3.178, 7.477, 10.145], [5.312, 9.836, 4.182], [2.234, 3.891, 5.133], [3.3, 3.726, 10.218], [7.141, 9.898, 7.246], [7.631, 5.677, 1.649], [2.253, 7.45, 3.954], [9.667, 5.419, 9.318], [5.442, 3.112, 2.717]]}}, "structure_relaxed_by_dft": {"cubic_cell_side_angstrom": 10.266, "positions_angstrom": {"Al": [[6.215, 3.352, 9.152], [7.662, 7.316, 4.903], [8.514, 2.255, 9.796]], "La": [[10.078, 9.413, 9.388], [0.899, 0.105, 5.559]], "O": [[7.119, 1.692, 8.863], [7.687, 3.865, 2.885], [9.732, 8.293, 1.107], [8.464, 9.73, 2.896], [0.312, 8.472, 3.71], [1.542, 5.304, 3.361], [3.345, 2.934, 2.101], [5.793, 0.94, 5.995], [1.629, 2.167, 4.004], [8.409, 1.288, 1.016], [8.218, 7.241, 3.15], [9.035, 1.844, 3.703], [6.254, 7.527, 7.865], [2.472, 1.813, 9.007], [2.292, 9.386, 9.369], [10.069, 1.856, 9.059], [0.95, 3.3, 1.633], [5.371, 2.645, 0.384], [2.269, 5.535, 0.83], [5.438, 5.348, 2.769], [4.588, 2.958, 4.841], [7.747, 6.654, 9.937], [5.341, 7.869, 0.112], [9.021, 6.701, 5.754], [6.951, 8.861, 5.273], [0.585, 7.157, 8.449], [5.639, 3.423, 7.294], [7.389, 9.239, 9.442], [9.344, 9.915, 7.217], [9.877, 5.442, 1.341], [3.809, 5.626, 5.087], [2.912, 9.759, 3.959], [1.754, 7.987, 6.066], [4.634, 0.214, 8.822], [4.631, 7.69, 3.81], [4.429, 10.26, 1.948], [5.011, 4.8, 9.251], [6.564, 1.15, 2.873], [2.629, 0.191, 6.964], [6.339, 6.128, 5.158], [2.541, 8.342, 1.812], [1.037, 5.518, 6.35], [1.275, 4.057, 9.029], [7.221, 2.996, 5.274], [1.203, 2.583, 6.751], [3.074, 6.533, 7.923], [9.56, 4.197, 4.867], [9.009, 4.665, 7.444], [7.872, 3.907, 9.962], [1.836, 0.727, 1.802]], "Si": [[5.061, 6.163, 4.13], [1.909, 2.239, 2.428], [1.078, 4.96, 1.84], [3.066, 0.281, 8.49], [8.167, 0.994, 2.594], [9.629, 5.277, 6.122], [8.396, 3.275, 4.208], [6.659, 7.751, 9.43], [9.366, 8.395, 2.657], [2.906, 9.838, 2.313], [5.77, 2.558, 5.91], [1.098, 2.596, 8.357], [1.632, 6.877, 7.215]], "Y": [[5.892, 0.425, 0.254], [5.088, 5.775, 7.241], [3.19, 7.474, 10.164], [5.294, 9.835, 4.18], [2.262, 3.854, 5.155], [3.302, 3.723, 10.188], [7.172, 9.921, 7.243], [7.653, 5.662, 1.66], [2.255, 7.421, 3.978], [9.655, 5.433, 9.308], [5.431, 3.093, 2.701]]}}, "run_times": ["a learned potential's quench at 7 K/ps in LAMMPS, 4 melts to a run, 4 runs (399 to 404 atoms): 2,206 to 2,226 s each on 4 vCPUs (AMD EPYC).", "a learned potential's quench of 6 small cells in LAMMPS (79 atoms): 130 s on 4 vCPUs (AMD EPYC).", "r²SCAN relaxation, 6 runs (79 to 82 atoms): 41 to 88 s each on 16 vCPUs (Intel Xeon).", "r²SCAN single point, 6 runs (79 to 82 atoms): 11 to 23 s each on 16 vCPUs (Intel Xeon).", "HSE06 single point, 6 runs (79 to 82 atoms): 31 to 44 s each on 16 vCPUs (Intel Xeon)."]}